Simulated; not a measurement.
{"material": "Pm-3m TiRu(110) on P2₁/c SrBiO₃(10-1)", "family": "metals on semiconductors and insulators", "design": {"substrate": "SrBiO3", "film": "TiRu", "fit": 1}, "method": "One abrupt interface between two stoichiometric slabs in vacuum, at 0 K, with the film strained to the substrate. Indices are on the axes of each space group's standard setting. Each crystal was relaxed beforehand in r²SCAN+rVV10 in VASP. The learned potential PET-MAD ranked its faces and endings, and with D3 chose the arrangement, and but for magnetic metals and some other magnets set the film's thinning and inner displacements and each slab's far face, which DFT holds as they are. r²SCAN+rVV10 in our DFT code (PAW, 480 eV, dipole correction) relaxed up to 6 Å on each side of the interface, and the same atoms of each slab alone, for up to three pairs of endings. The values are those of the pair with the highest work of separation less the cost of its two cuts, which is the potential's less what the bare slabs gain in DFT. Band edges are those of the unstrained bulk crystals in HSE06, plus any spin–orbit shift from r²SCAN in VASP, lined up by the atoms' potentials in each slab's middle, and followed to the interface along any field there.", "check_against_measurements": {"summary": "The barriers were compared with published measurements on 249 pairs, whatever face was measured and with a pair's two barriers related by its measured gap, and were 0.45 eV off for electrons and 0.53 for holes (root mean square), with the largest misses on wide gaps. Their differences between two substrates under one metal beat predicting none, though for electrons only narrowly without the gaps of over 5 eV, but those between two metals on one substrate didn't: they were 0.44 eV off against 0.38, though 70% of those measured at 0.2 eV or more had the right sign. The works were compared with those of 62 pairs, mostly from liquid drops on ceramics or glass and then raised by 28% (the median by which the solid metals' calculated surface energies exceed their liquids' measured surface tensions), and were 0.76 J/m² too high on average, most of all on nitrides, SiC and diamond, and their differences were worse than predicting none (1.04 against 0.54 J/m²). The dipole is unchecked. Where two metals' barriers were calculated to differ by 0.65 eV or more, the measured difference was typically a third of that, so a ranking of metals is the calculation's, and may not hold in real contacts. The 25 electron barriers that were calculated at 0.6 eV or less, with 1.5 eV or more for holes, were 0.5 eV too low on average. About a fifth of the library was added after this comparison: most of its magnets, ordered alloys and semimetals, every crystal of over 24 atoms, and those with Pr, Nd or a noble gas. Eleven electron barriers with those metals, seven of them Cr's, were then 0.77 eV off, or 0.43 without Cr on BN, which was 2.2 eV too low. Three more were stopped unfinished.", "properties": {"electron barrier": {"bar": "missed, with an error in a change of substrate of 0.63 eV, against a bar of 0.40 and 1.31 for predicting no change", "least_change_taken_as_resolved": "0.65 eV"}, "hole barrier": {"bar": "missed, with an error in a change of substrate of 0.80 eV, against a bar of 0.40 and 1.71 for predicting no change", "least_change_taken_as_resolved": "0.8 eV"}}, "failed": {"a barrier's change between two metals on one substrate": "an error of 0.44 eV, against a bar of 0.40 and 0.38 for predicting no change", "work of separation": "an error in a change of 1.04 J/m², against a bar of 0.45 and 0.54 for predicting no change"}}, "known_limit": "Against measurements of liquid metals on crystals with a gap, this method's works of separation did worse than predicting no change. They are those of ideal, clean faces, and can be many times the measured ones, above all on diamond, SiC and nitrides.", "warnings": ["Spin–orbit coupling may close or invert SrBiO₃'s gap, which these edges don't allow for, so they may be out by a few tenths of an eV.", "Nothing tests how far the two crystals would react in time, or whether this interface could be grown. Other faces, endings or oxygen contents can give very different values."], "caution": "Some of these results are doubtful; see the notes after them.", "substrate": {"formula": "SrBiO3", "space_group": "P2_1/c", "lattice_lengths_A": [5.937, 6.121, 10.35], "face": "(10-1)", "cells_in_the_ending": 1, "outer_planes_before_relaxing": "O₂, O at 0.6 Å, Sr₂Bi₂ at 1.3 Å, O at 1.9 Å", "on_the_relaxed_bare_face": "each element's outermost atom lies at a depth of 0.0 Å for O, 0.6 Å for Sr and 0.7 Å for Bi", "hse06_gap_eV": 1.09, "r2scan_rvv10_gap_without_spin_orbit_coupling_eV": 0.68, "spin_orbit_coupling_included": true, "bare_ionisation_energy_eV": 4.86, "bare_electron_affinity_eV": 3.77}, "film": {"formula": "TiRu", "space_group": "Pm-3m", "lattice_lengths_A": [3.064, 3.064, 3.064], "face": "(110)", "cells_in_the_ending": 1, "outer_planes_before_relaxing": "TiRu, TiRu at 2.2 Å", "on_the_relaxed_bare_face": "each element's outermost atom lies at a depth of 0.0 Å for Ti and 0.2 Å for Ru", "note": "The lattice lengths are the unstrained crystal's, and the bare levels the strained film's.", "bare_work_function_eV": 4.68}, "fit": "4 cells of TiRu(110) on 1 of SrBiO₃(10-1), with [001] along [010], in 51.9 Å² and 128 atoms; the film is strained by −0.1% and −2.1% in the plane and +1.3% along its normal", "values": {"electron_barrier_eV": -0.25, "hole_barrier_eV": 1.34, "work_of_separation_J_per_m2": 4.09, "shortest_distance_across_A": 1.95, "interface_dipole_eV": 1.16}, "standard_errors": {"work_of_separation_J_per_m2": 0.03, "electron_barrier_eV": 0.26, "hole_barrier_eV": 0.26, "interface_dipole_eV": 0.26, "shortest_distance_across_A": 0.01}, "definitions": {"electron_barrier_eV": "The substrate's conduction edge less the Fermi level.", "hole_barrier_eV": "The Fermi level less the substrate's valence edge.", "work_of_separation_J_per_m2": "The energy to part the interface into two relaxed slabs, with the film still strained.", "shortest_distance_across_A": "The shortest distance between an atom of the substrate and one of the film.", "interface_dipole_eV": "How far joining raises the film's levels against the substrate's, from where a common vacuum level puts them.", "standard_errors": "Rough allowances for tied endings, a field in a slab, charge in r²SCAN's bands or a semimetal's gap on the k-mesh. They aren't statistical, and leave out the method's own error."}, "search": ["the learned potential PET-MAD, with D3's dispersion, relaxed 32 placings of 2 pairs of endings, and has a work of separation of 4.20 J/m² for this one", "SrBiO₃ ends, before relaxing and in one cell of its face, in O₂, O at 0.6 Å, Sr₂Bi₂ at 1.3 Å, O at 1.9 Å", "TiRu ends, before relaxing and in one cell of its face, in TiRu, TiRu at 2.2 Å"], "other_endings": ["in the same DFT with SrBiO₃ ending in O, O at 0.6 Å, O at 1.2 Å, Sr₂Bi₂ at 1.9 Å (the cut goes through a plane of O₂, and leaves it partly filled, with O), which ranks 0.07 J/m² behind: electron barrier −0.41 eV, hole barrier 1.50 eV, dipole +1.00 eV and work of separation 4.02 J/m², with a bare ionisation energy of 5.18 eV for SrBiO₃ and Ti–O nearest across (its joined cell's furthest atom, of O, moved 2.52 Å; less sure, for charge in r²SCAN's own bands, a negative barrier, a rearranged joined cell and the start of a reaction or of mixing)", "another pair of endings ties with the first, in this ranking or in the potential's alone, so its values could have come first"], "bonding": "shortest distance across 1.95 Å (Ti–O, the film's atom first); contacts within 1.17 times their covalent radii and 0.7 Å of both atoms' shortest: Ti–O 11.6 per nm² at 1.95–1.98 Å, Ru–O 5.8 per nm² at 2.13–2.35 Å, Ru–Bi 1.9 per nm² at 3.17 Å", "structure": {"cell_A": [[6.121, 0.0, 0.0], [0.0, 8.479, 0.0], [0.0, 0.0, 50.4]], "symbols": "O O O Sr Bi Bi Sr O O O O O O Sr Bi Bi Sr O O O O O O Sr Bi Bi Sr O O O O O O Sr Bi Bi Sr O O O O O O Sr Bi Bi Sr O O O O O O Sr Bi Bi Sr O O O O O O Sr Bi Bi Sr O O O O O O Sr Bi Bi Sr O O O Ti Ru Ti Ru Ti Ru Ti Ru Ti Ru Ti Ru Ti Ru Ti Ru Ti Ru Ti Ru Ti Ru Ti Ru Ti Ru Ti Ru Ti Ru Ti Ru Ti Ru Ti Ru Ti Ru Ti Ru Ti Ru Ti Ru Ti Ru Ti Ru", "substrate_atoms": 80, "positions_from_the_learned_potential_A": [[0.7, 8.38, 7.32], [0.89, 4.29, 7.48], [3.13, 2.19, 7.65], [5.74, 6.35, 8.18], [2.75, 4.16, 8.31], [2.61, 0.01, 8.04], [5.75, 2.08, 7.87], [3.15, 6.23, 8.39], [4.71, 3.96, 9.25], [4.91, 0.44, 9.53], [2.04, 3.9, 10.22], [1.91, 0.31, 10.06], [0.26, 6.44, 10.53], [3.41, 2.02, 11.08], [0.01, 8.47, 11.12], [6.11, 4.21, 11.14], [2.78, 6.35, 11.17], [5.94, 2.01, 11.75], [4.36, 7.99, 12.24], [4.23, 4.68, 12.38], [1.17, 8.04, 12.85], [1.3, 4.73, 12.99], [2.8, 2.22, 13.48], [5.81, 6.37, 14.02], [3.06, 4.24, 14.1], [3.06, 8.48, 14.1], [0.31, 2.11, 14.18], [3.32, 6.26, 14.72], [4.82, 3.75, 15.21], [4.95, 0.44, 15.35], [1.89, 3.8, 15.82], [1.76, 0.49, 15.96], [0.26, 6.46, 16.45], [3.37, 2.13, 16.99], [0.0, 8.48, 17.07], [0.0, 4.24, 17.07], [2.75, 6.35, 17.14], [5.87, 2.02, 17.68], [4.36, 7.99, 18.17], [4.23, 4.68, 18.32], [1.17, 8.04, 18.79], [1.3, 4.73, 18.93], [2.8, 2.22, 19.42], [5.81, 6.37, 19.96], [3.06, 4.24, 20.04], [3.06, 8.48, 20.04], [0.31, 2.11, 20.11], [3.32, 6.26, 20.65], [4.82, 3.75, 21.14], [4.95, 0.44, 21.29], [1.89, 3.8, 21.75], [1.76, 0.49, 21.9], [0.26, 6.46, 22.39], [3.37, 2.13, 22.93], [0.0, 8.48, 23.0], [0.0, 4.24, 23.0], [2.75, 6.35, 23.08], [5.87, 2.02, 23.62], [4.36, 7.99, 24.11], [4.23, 4.68, 24.25], [1.17, 8.04, 24.72], [1.25, 4.75, 24.95], [2.65, 2.14, 25.26], [5.82, 6.36, 25.88], [3.04, 4.28, 25.96], [3.06, 0.06, 25.83], [0.27, 2.04, 26.05], [3.42, 6.38, 26.47], [5.46, 3.59, 27.71], [4.82, 0.45, 27.68], [2.23, 4.43, 28.77], [1.74, 0.66, 28.02], [0.35, 6.58, 28.33], [3.45, 2.36, 28.66], [0.13, 0.03, 29.21], [0.26, 4.61, 29.3], [2.99, 6.81, 28.72], [0.73, 2.41, 30.86], [3.78, 1.27, 30.83], [3.81, 6.24, 30.93], [5.33, 3.95, 43.08], [0.74, 6.07, 42.91], [5.33, 6.07, 40.91], [0.73, 3.95, 40.85], [5.32, 3.95, 38.68], [0.73, 6.07, 38.66], [5.33, 6.07, 36.5], [0.73, 3.94, 36.5], [5.32, 3.93, 34.3], [0.74, 6.08, 34.36], [5.34, 6.09, 32.12], [0.74, 4.05, 32.27], [5.33, 8.19, 43.08], [0.74, 1.83, 42.91], [5.33, 1.83, 40.91], [0.73, 8.19, 40.85], [5.32, 8.19, 38.68], [0.73, 1.83, 38.66], [5.32, 1.83, 36.5], [0.73, 8.2, 36.51], [5.32, 8.21, 34.29], [0.73, 1.82, 34.27], [5.3, 1.85, 31.94], [0.73, 8.06, 32.18], [2.27, 3.95, 43.08], [3.8, 6.07, 42.91], [2.27, 6.07, 40.91], [3.79, 3.95, 40.85], [2.26, 3.95, 38.68], [3.79, 6.07, 38.66], [2.26, 6.07, 36.5], [3.79, 3.94, 36.5], [2.27, 3.92, 34.3], [3.8, 6.07, 34.33], [2.26, 6.07, 32.12], [3.81, 3.93, 32.32], [2.27, 8.19, 43.08], [3.8, 1.83, 42.91], [2.27, 1.83, 40.91], [3.79, 8.19, 40.85], [2.26, 8.19, 38.68], [3.79, 1.83, 38.66], [2.26, 1.82, 36.5], [3.79, 8.19, 36.5], [2.25, 8.2, 34.29], [3.79, 1.81, 34.29], [2.24, 1.81, 31.93], [3.79, 8.14, 32.28]], "relaxed_positions_A": [[0.7, 8.38, 7.32], [0.89, 4.29, 7.48], [3.13, 2.19, 7.65], [5.74, 6.35, 8.18], [2.75, 4.16, 8.31], [2.61, 0.01, 8.04], [5.75, 2.08, 7.87], [3.15, 6.23, 8.39], [4.71, 3.96, 9.25], [4.91, 0.44, 9.53], [2.04, 3.9, 10.22], [1.91, 0.31, 10.06], [0.26, 6.44, 10.53], [3.41, 2.02, 11.08], [0.01, 8.47, 11.12], [6.11, 4.21, 11.14], [2.78, 6.35, 11.17], [5.94, 2.01, 11.75], [4.36, 7.99, 12.24], [4.23, 4.68, 12.38], [1.17, 8.04, 12.85], [1.3, 4.73, 12.99], [2.8, 2.22, 13.48], [5.81, 6.37, 14.02], [3.06, 4.24, 14.1], [3.06, 8.48, 14.1], [0.31, 2.11, 14.18], [3.32, 6.26, 14.72], [4.82, 3.75, 15.21], [4.95, 0.44, 15.35], [1.89, 3.8, 15.82], [1.76, 0.49, 15.96], [0.26, 6.46, 16.45], [3.37, 2.13, 16.99], [0.0, 8.48, 17.07], [0.0, 4.24, 17.07], [2.75, 6.35, 17.14], [5.87, 2.02, 17.68], [4.36, 7.99, 18.17], [4.23, 4.68, 18.32], [1.17, 8.04, 18.79], [1.3, 4.73, 18.93], [2.8, 2.22, 19.42], [5.81, 6.37, 19.96], [3.06, 4.24, 20.04], [3.06, 8.48, 20.04], [0.31, 2.11, 20.11], [3.32, 6.26, 20.65], [4.82, 3.75, 21.14], [4.95, 0.44, 21.29], [1.89, 3.8, 21.75], [1.76, 0.49, 21.9], [0.26, 6.46, 22.39], [3.37, 2.13, 22.93], [0.0, 8.48, 23.0], [0.0, 4.24, 23.0], [2.75, 6.35, 23.08], [5.87, 2.02, 23.62], [4.36, 7.99, 24.11], [4.23, 4.68, 24.25], [1.17, 8.04, 24.72], [1.28, 4.78, 24.87], [2.68, 2.11, 25.25], [5.83, 6.33, 25.89], [3.03, 4.27, 25.95], [3.07, 0.04, 25.84], [0.26, 2.02, 26.03], [3.44, 6.36, 26.5], [5.39, 3.69, 27.53], [4.88, 0.5, 27.57], [2.16, 4.37, 28.67], [1.79, 0.6, 28.06], [0.32, 6.56, 28.35], [3.46, 2.34, 28.65], [0.11, 0.04, 29.17], [0.2, 4.55, 29.24], [2.95, 6.72, 28.75], [0.74, 2.4, 30.93], [3.8, 1.21, 30.84], [3.81, 6.2, 31.01], [5.33, 3.98, 43.14], [0.75, 6.1, 42.97], [5.33, 6.1, 40.97], [0.74, 3.98, 40.9], [5.33, 3.98, 38.74], [0.74, 6.1, 38.72], [5.33, 6.1, 36.55], [0.74, 3.98, 36.56], [5.33, 3.96, 34.35], [0.74, 6.1, 34.42], [5.38, 6.09, 32.16], [0.75, 4.08, 32.34], [5.33, 8.22, 43.14], [0.75, 1.86, 42.97], [5.33, 1.86, 40.97], [0.74, 8.22, 40.9], [5.33, 8.22, 38.74], [0.74, 1.86, 38.72], [5.33, 1.85, 36.54], [0.74, 8.22, 36.56], [5.33, 8.24, 34.32], [0.73, 1.86, 34.35], [5.27, 1.9, 31.97], [0.73, 8.11, 32.25], [2.27, 3.98, 43.14], [3.81, 6.1, 42.97], [2.27, 6.1, 40.97], [3.8, 3.98, 40.9], [2.27, 3.98, 38.74], [3.8, 6.1, 38.72], [2.27, 6.1, 36.55], [3.8, 3.97, 36.56], [2.27, 3.96, 34.35], [3.8, 6.11, 34.4], [2.25, 6.09, 32.19], [3.8, 3.95, 32.37], [2.27, 8.22, 43.14], [3.81, 1.86, 42.97], [2.27, 1.86, 40.97], [3.8, 8.22, 40.9], [2.27, 8.22, 38.74], [3.8, 1.86, 38.72], [2.27, 1.85, 36.54], [3.8, 8.22, 36.55], [2.26, 8.24, 34.32], [3.79, 1.84, 34.34], [2.31, 1.87, 31.96], [3.79, 8.15, 32.32]], "largest_force_eV_per_A": 0.078}, "notes_on_the_results": {"warnings": ["The Fermi level has reached r²SCAN's own conduction band, whose carriers hold it back, so the barriers are less sure. The edges are read just behind the relaxed atoms.", "A negative barrier's size isn't reliable, since the edges were corrected after the charge had settled, and the k-mesh misses the band's extremum. It means that there is little or no barrier, and that the other is about the gap.", "The joined cell has rearranged, moving an atom of O in SrBiO₃ by 2.0 Å, and another search could end elsewhere.", "The crystals have begun to react or mix, and the values include that. These atoms have lost at least half of their shortest bonds to their own crystal, and are bonded to the other: 3 O of SrBiO₃ (from Bi to Ti)."]}, "run_times": ["structure search with the learned potential PET-MAD and D3 (128 atoms): 340 s on 16 vCPUs (AMD EPYC).", "r²SCAN+rVV10 potentials and edges of a bulk crystal in our DFT code (20 atoms): 9 s on 16 vCPUs (AMD EPYC).", "HSE06 band edges of a bulk crystal in our DFT code (20 atoms): 9 s on 60 vCPUs (AMD EPYC).", "r²SCAN+rVV10 relaxation of a slab in our DFT code, 5 runs (48 to 128 atoms): 77 to 559 s each on 16 vCPUs (AMD EPYC, Intel Xeon).", "r²SCAN+rVV10 single point of a slab in our DFT code, 5 runs (48 to 128 atoms): 31 to 936 s each on 16 vCPUs (AMD EPYC, Intel Xeon)."]}